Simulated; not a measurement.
{"reaction": "HfCpCl3 + SiF(OSiH3)3 → HfCl3F + Si(OSiH3)3(cyclo[CHCHCHCHCH])", "site": "SiF(OSiH3)3 stands for a fluoride. The surface is silica.", "what": "Exchange. It breaks Hf–C and Si–F, and makes Hf–F and Si–C.", "abbreviations": {"Cp": "cyclopentadienyl, C5H5"}, "about": "In area-selective deposition, unwanted growth often starts at a few sites or flaws of the surface that should stay bare. This is one first reaction at such a site, of a precursor, a fragment of one, an inhibitor, a co-reactant or a by-product. The second reactant is a small molecule that stands for one site of a surface, and its other groups only cap the bonds that would go on into the solid. It's free in the gas, so it lacks the solid's stiffness, crowding and neighbouring sites, and a cap that bends round and binds can set a value or a trend. Each molecule is taken as a monomer, though some dimerise, as many of Al's do. The entropies and rates are those of two free molecules, so they don't give a chance of sticking to a surface. The reaction was listed by rule, so the same pair may react faster in another way, and its molecules may never have been made. A complex may be held by a cap, and needn't be the lowest. Formulas show which atoms were joined at the start, and no multiple bonds.", "method": {"program": "PySCF 2.15.1, in Gaussian basis sets with density fitting. Elements beyond Kr have scalar-relativistic core potentials, and lighter ones no relativity.", "search": "The learned potential OrbMol-v2 searched each molecule's shapes, conformers and spins. It sought the path from random guesses with the bonds half made, and by drawing the free molecules together, and followed each saddle down on both sides. Isomers of one complex are taken to interconvert freely.", "structures": "The lowest few forms of each molecule and the lowest path's saddles were relaxed in ωB97X-D3(BJ), in def2-TZVP with def2-SVP on C and H. So were that path's intermediates, and the reactants' complex and the deepest one where the potential binds them by over 34 kJ/mol, in one whole spin. That functional also gave the harmonic vibrations (by finite differences), the dipoles, the Mayer bond orders and the Hirshfeld charges, whose free atoms are spherical, spin-restricted Hartree–Fock ones.", "energies": "Single points on those structures in def2-TZVPD, with no counterpoise correction. ωB97M-V is the main method, and each molecule has the spin that is lowest in it. Open shells are unrestricted, and so is a singlet saddle, pair's complex or molecule with a partly filled d shell, where ωB97X-D3(BJ) finds that lower. Those states were tested for stability only in that functional, from which the others start. The d⁰ molecules of Cr, Ru and Os were tested too, unless a doubt says otherwise, but are taken as open shells only where all four functionals prefer that by 8 kJ/mol or more, since exact exchange favours it. Other singlet molecules are restricted and untested. r²SCAN has no exact exchange, and usually puts barriers too low. Spin–orbit coupling is left out, but for the levels of free O, OH and halogen atoms, which are from separate first-order PBE0 runs in our DFT code.", "thermal_terms": "Ideal gases at 1 bar, of rigid rotors with unscaled harmonic vibrations, each in one conformer. The entropy of modes under about 100 cm⁻¹ is damped by Grimme's formula. All the methods share these terms.", "rates": "Transition-state theory from the free reactants over each saddle, with Eckart's tunnelling. That is in series with their meeting, as hard spheres 5 Å across, and with the products' parting, by detailed balance with such a meeting (or for a single product, with its falling apart at kT/h). They're forward rates, in the limit of high pressure, with any complex in a steady state. An error of 10 kJ/mol changes one eightfold at 300 °C. The shared entropies' error can be tenfold too, and isn't in the spread."}, "known_errors": ["Against measurements on small molecules, ωB97M-V missed three of our five marks. Its reaction enthalpies are off by 7 kJ/mol on average (8%) in 27 cases with no transition metal, which passed, and by 20 (24%) in 14 with one, which missed. Its 16 rates of abstraction are off threefold on average, which passed. Its 12 other rates are off twentyfold, and their changes between like cases by 106%, which missed. The worst are its only two of transition metals: Ti(NMe2)4 with NH3 is ten million times too slow, for no known reason, and Fe(CO)4 with H2, which changes spin, 20,000 times too fast. Its 20 activation energies are off by 7 kJ/mol (42%), which missed. In that order CCSD(T), which lacks that Ti case, is off by 6%, 16%, elevenfold, eightfold and 21%. Four more cases have no calculated rate. Nearly all the rates are of silanes and germanes, and none is of Mo, W, Ru, Rh or Ir, nor of an exchange between centres, a silylation, an addition to an oxo or a transfer of O.", "In 47 random cases with a rate, most of them small, a separate search from other random starts gave one over ten times higher in 1 (2%), by 300,000 times, and over ten times lower in 2.", "DFT refines only the potential's lowest saddle for a stage, unless that fails. ", "No site's model was checked against a measurement on a surface. So a small difference between two sites may be chance."], "molecules": {"HfCpCl3": {"spin": "singlet", "reacting_bonds": ["Hf–C 2.47 Å, order 0.37; summed over that group's 5 donor atoms, 1.82"], "charges_e": ["Hf +0.56"], "dipole_D": 4.32, "symmetry_number": 1}, "SiF(OSiH3)3": {"spin": "singlet", "reacting_bonds": ["Si–F 1.58 Å, order 1.22"], "charges_e": ["Si +0.63"], "dipole_D": 2.32, "symmetry_number": 3}, "HfCl3F": {"spin": "singlet", "reacting_bonds": ["Hf–F 1.89 Å, order 1.05"], "charges_e": ["Hf +0.76"], "dipole_D": 0.04, "symmetry_number": 3}, "Si(OSiH3)3(cyclo[CHCHCHCHCH])": {"spin": "singlet", "reacting_bonds": ["Si–C 1.87 Å, order 0.98"], "charges_e": ["Si +0.56"], "dipole_D": 0.71, "symmetry_number": 1}}, "reaction_enthalpy_at_298_K_kJ_mol": {"ωB97M-V": 116.4, "PW6B95-D3(BJ)": 124.0, "PBE0-D3(BJ)": 111.8, "r²SCAN-D4": 106.1, "range": "17.9 kJ/mol, 16% of their mean size", "signs": "agree"}, "of_which_zero_point_kJ_mol": -4.2, "reaction_entropy_at_298_K_J_mol_K": -3.1, "ωB97M-V_reaction_free_energy_at_1_bar_kJ_mol": {"100 °C": 117.3, "200 °C": 117.2, "300 °C": 117.1, "400 °C": 116.8}, "paths": [{"whole_spin": "singlet", "tries": 200, "path": "The lowest found. A lower one may exist.", "stages": [{"saddle_between": "the reactants' complex and the products' complex, by descents on the potential, whose saddle is like this one", "imaginary_mode_cm-1": "146i", "enthalpy_over_the_free_reactants_at_298_K_kJ_mol": {"ωB97M-V": 163.2, "PW6B95-D3(BJ)": 162.2, "PBE0-D3(BJ)": 163.5, "r²SCAN-D4": 154.4, "range": "9.1 kJ/mol, 6% of their mean size", "signs": "agree"}, "of_which_zero_point_kJ_mol": -0.7, "entropy_at_298_K_J_mol_K": -226.9, "parting": ["Hf–C 2.47 Å, order 0.41; summed over that group's 5 donor atoms, 1.01", "Si–F 1.80 Å, order 0.58"], "forming": ["Hf–F 2.11 Å, order 0.41", "Si–C 2.28 Å, order 0.44"], "charge_on_the_first_reactants_atoms_e": 0.1, "structure_Å": "Hf 0.00 0.00 0.00; C -1.52 -2.29 -1.63; H -1.00 -2.93 -2.33; C -1.21 -2.16 -0.27; H -0.48 -2.74 0.28; C -2.15 -1.19 0.30; H -2.26 -0.96 1.37; C -3.03 -0.80 -0.71; H -3.87 -0.12 -0.60; C -2.64 -1.45 -1.93; H -3.29 -1.62 -2.78; Cl 0.57 -0.72 2.16; Cl -0.56 2.22 0.48; Cl 2.09 -0.27 -1.00; F -0.71 0.31 -1.97; Si -2.18 0.51 -2.99; O -1.51 -0.10 -4.34; Si 0.03 -0.43 -4.83; H 0.90 0.75 -4.60; H 0.56 -1.59 -4.06; H -0.03 -0.76 -6.27; O -3.81 0.54 -3.20; Si -4.78 1.85 -3.40; H -4.84 2.66 -2.16; H -6.14 1.32 -3.70; H -4.33 2.70 -4.53; O -1.97 2.13 -2.83; Si -0.83 3.30 -2.93; H -1.22 4.42 -2.05; H -0.76 3.78 -4.34; H 0.51 2.78 -2.54"}], "lowest_complexes_found": [{"what": "the reactants' complex", "enthalpy_over_the_free_reactants_at_298_K_kJ_mol": {"ωB97M-V": -32.7, "PW6B95-D3(BJ)": -36.9, "PBE0-D3(BJ)": -29.1, "r²SCAN-D4": -27.0, "range": "9.9 kJ/mol, 32% of their mean size", "signs": "agree"}, "entropy_at_298_K_J_mol_K": -191.6, "parting": ["Hf–C 2.47 Å, order 0.39; summed over that group's 5 donor atoms, 1.87", "Si–F 1.60 Å, order 1.10"], "forming": ["Hf–F 3.43 Å, order 0.03", "Si–C 4.03 Å, order 0.00"], "charge_on_the_first_reactants_atoms_e": 0.07}]}], "rates": {"°C": [100, 200, 300, 400], "log10_rate_constant_cm3_per_molecule_and_s": {"ωB97M-V": [-41.1, -36.1, -32.7, -30.4], "PW6B95-D3(BJ)": [-41.0, -36.0, -32.7, -30.3], "PBE0-D3(BJ)": [-41.1, -36.1, -32.8, -30.4], "r²SCAN-D4": [-39.9, -35.1, -31.9, -29.7], "range": [1.2, 1.0, 0.9, 0.7]}, "ωB97M-V_log10_chance_per_collision": [-31.4, -26.4, -23.1, -20.8], "ωB97M-V_limited_at_300_°C_by": "a saddle", "ωB97M-V_tunnelling_factor_at_the_highest_saddle": [1.0, 1.0, 1.0, 1.0]}, "run_times": ["search over shapes, conformers and spins, with the learned potential OrbMol-v2, 3 runs (5 to 17 atoms): 15 to 55 s each on 4 vCPUs (AMD EPYC, Intel Xeon).", "ωB97X-D3(BJ) relaxations and vibrations, and single points in four functionals, in PySCF, 2 runs (5 to 14 atoms): 131 to 1,043 s each on 8 vCPUs (AMD EPYC, Intel Xeon).", "ωB97X-D3(BJ) relaxations and vibrations, and single points in four functionals, in PySCF, 2 runs (17 to 26 atoms): 857 to 2,479 s each on 16 vCPUs (AMD EPYC).", "search over shapes, conformers and spins, with the learned potential OrbMol-v2 (26 atoms): 172 s on 16 vCPUs (AMD EPYC).", "search for a reaction's path, with the learned potential OrbMol-v2, 2 runs (31 atoms): 1,698 to 1,936 s each on 16 vCPUs (AMD EPYC).", "ωB97X-D3(BJ) saddle search and vibrations, and single points in four functionals, in PySCF (31 atoms): 10,089 s on 32 vCPUs (AMD EPYC).", "ωB97X-D3(BJ) relaxation of a complex, its vibrations, and single points in four functionals, in PySCF (31 atoms): 9,141 s on 32 vCPUs (AMD EPYC)."]}